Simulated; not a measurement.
{"material": "R-3m RbHoS₂(10-14) on C2/c Ta₂O₅(100)", "family": "junctions of semiconductors and insulators", "design": {"substrate": "Ta2O5", "film": "RbHoS2", "fit": 1}, "method": "One abrupt interface between two stoichiometric slabs in vacuum, at 0 K, with the film strained to the substrate. Indices are on the axes of each space group's standard setting. Each crystal was relaxed beforehand in r²SCAN+rVV10 in VASP. The learned potential PET-MAD ranked its faces and endings, and with D3 chose the arrangement, and but for magnetic metals and some other magnets set the film's thinning and inner displacements and each slab's far face, which DFT holds as they are. r²SCAN+rVV10 in our DFT code (PAW, 480 eV, dipole correction) relaxed up to 6 Å on each side of the interface, and the same atoms of each slab alone, for up to three pairs of endings. The values are those of the pair with the highest work of separation less the cost of its two cuts, which is the potential's less what the bare slabs gain in DFT. Band edges are those of the unstrained bulk crystals in HSE06, plus any spin–orbit shift from r²SCAN in VASP, lined up by the atoms' potentials in each slab's middle, and followed to the interface along any field there.", "check_against_measurements": {"summary": "The valence offsets were compared with published measurements on 103 pairs, whatever face was measured, and the conduction offsets on 40, many of them derived from measured gaps. They were 0.91 and 0.93 eV off (root mean square). Half of the valence offsets were within 0.38 eV, but 19 missed by over 1 eV, and the worst by 3.9 eV. Sorted afterwards, those with a face that is said to be made neutral by a partly filled plane, or with a warning of a field, did no better than predicting no change, and those with a gap of over 6 eV were about 1.2 eV off. The work and the dipole are unchecked. About a fifth of the library was added after this comparison: most of its magnets, ordered alloys and semimetals, every crystal of over 24 atoms, and those with Pr, Nd or a noble gas.", "properties": {"valence offset": {"bar": "missed, with a mean error in a change of 0.92 eV, against a bar of 0.35 and 1.76 for predicting no change", "least_change_taken_as_resolved": "0.95 eV"}, "conduction offset": {"bar": "missed, with a mean error in a change of 0.70 eV, against a bar of 0.35 and 1.42 for predicting no change", "least_change_taken_as_resolved": "0.95 eV"}}}, "known_limit": "Where our DFT code holds a lanthanide's 4f shell in the core, it uses pslibrary's PAW files with an added f projector. That projector was set by agreement with VASP, so a repeat in VASP isn't wholly independent. Our DFT code often warns that a k-mesh, which is shifted off Γ, lacks the crystal's symmetry. For 107 bulk crystals with that warning, the HSE06 gaps were within 0.1 eV of VASP's. Its effect on the slabs is untested.", "warnings": ["The 4f electrons of Ho are held in the core, as for a trivalent atom, by pslibrary's PAW files with an added f projector that was set by agreement with VASP.", "This is the B form of Ta₂O₅, which is made under pressure, and not the form of usual films.", "Nothing tests how far the two crystals would react in time, or whether this interface could be grown. Other faces, endings or oxygen contents can give very different values."], "caution": "Some of these results are doubtful; see the notes after them.", "substrate": {"formula": "Ta2O5", "space_group": "C2/c", "lattice_lengths_A": [12.798, 4.838, 5.511], "face": "(100)", "cells_in_the_ending": 1, "outer_planes_before_relaxing": "O₂, Ta₂ at 0.8 Å, O₂ at 1.2 Å, O₂ at 2.5 Å", "on_the_relaxed_bare_face": "each element's outermost atom lies at a depth of 0.0 Å for O and 0.8 Å for Ta", "hse06_gap_eV": 4.69, "r2scan_rvv10_gap_without_spin_orbit_coupling_eV": 3.68, "spin_orbit_coupling_included": true, "bare_ionisation_energy_eV": 8.86, "bare_electron_affinity_eV": 4.18}, "film": {"formula": "RbHoS2", "space_group": "R-3m", "lattice_lengths_A": [4.022, 4.022, 22.815], "face": "(10-14)", "cells_in_the_ending": 1, "outer_planes_before_relaxing": "RbHoS, S at 0.5 Å, RbHoS at 3.1 Å", "on_the_relaxed_bare_face": "each element's outermost atom lies at a depth of 0.0 Å for Rb, 0.1 Å for S and 0.5 Å for Ho", "note": "The lattice lengths are the unstrained crystal's, and the bare levels the strained film's.", "hse06_gap_eV": 3.16, "r2scan_rvv10_gap_without_spin_orbit_coupling_eV": 2.62, "spin_orbit_coupling_included": true, "bare_ionisation_energy_eV": 5.15, "bare_electron_affinity_eV": 2.0}, "fit": "3 cells of RbHoS₂(10-14) on 4 of Ta₂O₅(100), with [12-3-1] along [010], in 106.6 Å² and 252 atoms; the film is strained by +0.3% and −1.1% in the plane and +0.4% along its normal", "values": {"valence_offset_eV": 2.7, "conduction_offset_eV": 1.17, "work_of_separation_J_per_m2": 0.69, "shortest_distance_across_A": 2.35, "interface_dipole_eV": -1.01, "alignment": "staggered (type II), with the lower conduction edge in Ta₂O₅ and the higher valence edge in RbHoS₂"}, "standard_errors": {}, "definitions": {"valence_offset_eV": "The film's valence edge less the substrate's.", "conduction_offset_eV": "The film's conduction edge less the substrate's.", "work_of_separation_J_per_m2": "The energy to part the interface into two relaxed slabs, with the film still strained.", "shortest_distance_across_A": "The shortest distance between an atom of the substrate and one of the film.", "interface_dipole_eV": "How far joining raises the film's levels against the substrate's, from where a common vacuum level puts them."}, "search": ["the learned potential PET-MAD, with D3's dispersion, relaxed 32 placings, and has a work of separation of 0.73 J/m² for this one", "Ta₂O₅ ends, before relaxing and in one cell of its face, in O₂, Ta₂ at 0.8 Å, O₂ at 1.2 Å, O₂ at 2.5 Å", "RbHoS₂ ends, before relaxing and in one cell of its face, in RbHoS, S at 0.5 Å, RbHoS at 3.1 Å", "the potential has no spin, and was given Y in place of Ho"], "other_endings": [], "bonding": "shortest distance across 2.35 Å (Ho–O, the film's atom first); contacts within 1.17 times their covalent radii and 0.7 Å of both atoms' shortest: Ho–O 3.8 per nm² at 2.35–2.83 Å, S–Ta 1.9 per nm² at 2.52–2.57 Å, Rb–O 4.7 per nm² at 2.78–3.29 Å, Rb–Ta 0.9 per nm² at 3.43 Å", "structure": {"cell_A": [[-9.676, 0.0, 0.0], [-4.838, -11.022, 0.0], [0.0, 0.0, 51.84]], "symbols": "O O Ta Ta O O O O O O Ta Ta O O O O Ta Ta O O O O O O Ta Ta O O O O Ta Ta O O O O O O Ta Ta O O O O Ta Ta O O O O O O Ta Ta O O O O Ta Ta O O O O O O Ta Ta O O O O Ta Ta O O O O O O Ta Ta O O O O Ta Ta O O O O O O Ta Ta O O O O Ta Ta O O O O O O Ta Ta O O O O Ta Ta O O O O O O Ta Ta O O O O Ta Ta O O O O O O Ta Ta O O O O Ta Ta O O O O O O Ta Ta O O O O Ta Ta O O O O O O Ta Ta O O S Rb Ho S S Rb Ho S S Rb Ho S S Rb Ho S S Rb Ho S S Rb Ho S S Rb Ho S S Rb Ho S S Rb Ho S S Rb Ho S S Rb Ho S S Rb Ho S S Rb Ho S S Rb Ho S S Rb Ho S S Rb Ho S S Rb Ho S S Rb Ho S S Rb Ho S S Rb Ho S S Rb Ho S", "substrate_atoms": 168, "positions_from_the_learned_potential_A": [[-9.54, -0.37, 6.76], [-4.99, -3.12, 6.76], [-8.6, -1.86, 7.57], [-5.92, -4.62, 7.57], [-7.41, -3.39, 7.58], [-7.12, -0.63, 7.57], [-5.33, -4.52, 9.36], [-9.18, -1.77, 9.37], [-6.98, -2.65, 10.7], [-7.54, -5.4, 10.7], [-6.03, -4.17, 11.1], [-8.48, -1.42, 11.1], [-5.19, -0.46, 11.91], [-9.33, -3.22, 11.91], [-6.91, -4.29, 13.02], [-7.6, -1.53, 13.02], [-6.07, -0.57, 13.83], [-8.44, -3.32, 13.83], [-5.11, -2.1, 14.22], [-9.4, -4.85, 14.22], [-7.72, -2.96, 15.56], [-6.8, -0.21, 15.56], [-9.4, -1.07, 16.91], [-5.11, -3.83, 16.91], [-8.44, -2.6, 17.29], [-6.07, -5.36, 17.29], [-7.6, -4.39, 18.11], [-6.91, -1.64, 18.11], [-9.32, -2.69, 19.26], [-5.19, -5.45, 19.22], [-8.47, -4.53, 19.97], [-6.06, -1.8, 19.96], [-7.53, -0.55, 20.45], [-6.97, -3.31, 20.46], [-5.23, -1.4, 21.66], [-9.29, -4.14, 21.69], [-7.25, -5.21, 23.51], [-7.51, -2.36, 23.26], [-5.9, -1.25, 23.37], [-8.59, -3.91, 23.39], [-5.15, -2.8, 24.27], [-14.12, -10.92, 24.59], [-4.7, -0.37, 6.76], [-9.82, -3.12, 6.76], [-3.76, -1.86, 7.57], [-10.76, -4.62, 7.57], [-2.57, -3.39, 7.58], [-2.28, -0.63, 7.57], [-10.17, -4.52, 9.36], [-4.35, -1.77, 9.37], [-2.14, -2.65, 10.7], [-2.7, -5.4, 10.7], [-10.87, -4.17, 11.1], [-3.64, -1.42, 11.1], [-0.35, -0.46, 11.91], [-4.49, -3.22, 11.91], [-2.07, -4.29, 13.02], [-2.77, -1.53, 13.02], [-1.23, -0.57, 13.83], [-3.61, -3.32, 13.83], [-9.95, -2.1, 14.22], [-4.56, -4.85, 14.22], [-2.88, -2.96, 15.56], [-1.96, -0.21, 15.56], [-4.56, -1.07, 16.91], [-9.95, -3.83, 16.91], [-3.61, -2.6, 17.29], [-10.91, -5.36, 17.29], [-2.77, -4.39, 18.11], [-2.07, -1.64, 18.11], [-4.5, -2.74, 19.23], [-10.01, -5.48, 19.22], [-3.66, -4.49, 20.11], [-1.15, -1.73, 20.19], [-2.69, -0.52, 20.44], [-2.15, -3.26, 20.44], [-0.64, -1.42, 22.0], [-4.26, -4.15, 21.88], [-2.39, -5.43, 23.35], [-2.6, -2.52, 23.68], [-1.26, -1.27, 23.9], [-3.8, -4.16, 23.79], [-9.78, -2.86, 24.52], [-4.62, -0.11, 24.26], [-9.54, -5.88, 6.76], [-4.99, -8.63, 6.76], [-8.6, -7.38, 7.57], [-5.92, -10.13, 7.57], [-7.41, -8.9, 7.58], [-7.12, -6.15, 7.57], [-5.33, -10.04, 9.36], [-9.18, -7.28, 9.37], [-6.98, -8.16, 10.7], [-7.54, -10.91, 10.7], [-6.03, -9.68, 11.1], [-8.48, -6.93, 11.1], [-5.19, -5.98, 11.91], [-9.33, -8.73, 11.91], [-6.91, -9.8, 13.02], [-7.6, -7.05, 13.02], [-6.07, -6.08, 13.83], [-8.44, -8.83, 13.83], [-5.11, -7.61, 14.22], [-9.4, -10.36, 14.22], [-7.72, -8.47, 15.56], [-6.8, -5.72, 15.56], [-9.4, -6.58, 16.91], [-5.11, -9.34, 16.91], [-8.44, -8.11, 17.29], [-6.07, -10.87, 17.29], [-7.6, -9.9, 18.11], [-6.91, -7.15, 18.11], [-9.31, -8.21, 19.22], [-5.18, -10.98, 19.28], [-8.47, -10.05, 19.96], [-6.05, -7.29, 19.93], [-7.56, -6.05, 20.45], [-6.97, -8.8, 20.43], [-5.24, -6.79, 21.58], [-9.29, -9.7, 21.67], [-7.02, -10.63, 23.63], [-7.54, -7.96, 23.17], [-6.05, -6.8, 23.25], [-8.63, -9.56, 23.39], [-5.12, -8.27, 23.93], [-9.65, -5.42, 24.35], [-4.7, -5.88, 6.76], [-9.82, -8.63, 6.76], [-3.76, -7.38, 7.57], [-10.76, -10.13, 7.57], [-12.24, -8.9, 7.58], [-11.96, -6.15, 7.57], [-10.17, -10.04, 9.36], [-4.35, -7.28, 9.37], [-11.81, -8.16, 10.7], [-12.37, -10.91, 10.7], [-10.87, -9.68, 11.1], [-3.64, -6.93, 11.1], [-10.02, -5.98, 11.91], [-4.49, -8.73, 11.91], [-11.75, -9.8, 13.02], [-12.44, -7.05, 13.02], [-10.91, -6.08, 13.83], [-13.28, -8.83, 13.83], [-9.95, -7.61, 14.22], [-4.56, -10.36, 14.22], [-12.55, -8.47, 15.56], [-11.63, -5.72, 15.56], [-4.56, -6.58, 16.91], [-9.95, -9.34, 16.91], [-3.61, -8.11, 17.29], [-10.91, -10.87, 17.29], [-12.44, -9.9, 18.11], [-11.75, -7.15, 18.11], [-4.49, -8.24, 19.22], [-10.02, -10.99, 19.2], [-13.3, -10.03, 20.05], [-10.88, -7.26, 20.02], [-2.67, -6.02, 20.43], [-11.79, -8.8, 20.39], [-10.27, -7.0, 21.86], [-13.84, -9.61, 21.83], [-11.82, -10.65, 23.33], [-12.22, -7.96, 24.39], [-10.74, -6.76, 23.65], [-13.32, -9.49, 23.66], [-9.72, -8.37, 24.35], [-4.92, -5.62, 24.27], [-7.83, -7.12, 45.03], [-3.01, -2.71, 45.08], [-8.6, -4.58, 44.58], [-11.14, -5.64, 44.59], [-8.67, -4.54, 41.94], [-5.51, -3.8, 41.84], [-11.22, -5.6, 41.83], [-2.42, -3.02, 41.6], [-11.15, -5.65, 39.05], [-8.02, -4.87, 38.81], [-2.37, -3.02, 38.81], [-4.88, -4.08, 38.57], [-2.31, -3.07, 36.07], [-10.47, -5.95, 35.82], [-4.82, -4.11, 35.82], [-7.33, -5.16, 35.58], [-4.76, -4.15, 33.08], [-1.63, -3.37, 32.84], [-7.27, -5.2, 32.84], [-9.78, -6.25, 32.6], [-7.19, -5.23, 30.09], [-4.06, -4.44, 29.64], [-9.74, -6.28, 29.79], [-10.59, -3.68, 29.49], [-9.73, -6.4, 27.16], [-8.21, -9.19, 26.8], [-10.32, -3.79, 26.58], [-3.18, -4.63, 26.32], [-6.21, -3.44, 45.03], [-6.23, -10.06, 45.08], [-6.98, -0.91, 44.58], [-9.53, -1.97, 44.59], [-7.06, -0.87, 41.94], [-3.9, -0.12, 41.84], [-9.61, -1.93, 41.83], [-5.64, -10.36, 41.6], [-9.54, -1.98, 39.05], [-6.4, -1.19, 38.81], [-5.6, -10.37, 38.81], [-3.27, -0.4, 38.57], [-5.54, -10.41, 36.07], [-8.85, -2.28, 35.82], [-3.21, -0.44, 35.82], [-5.72, -1.49, 35.58], [-3.15, -0.48, 33.08], [-4.85, -10.72, 32.84], [-5.66, -1.53, 32.84], [-8.17, -2.58, 32.6], [-5.58, -1.54, 30.1], [-2.46, -0.79, 29.72], [-8.1, -2.64, 29.79], [-9.02, -0.06, 29.68], [-7.93, -2.58, 27.11], [-6.5, -5.45, 26.65], [-9.0, -0.01, 26.91], [-1.72, -1.18, 26.43], [-9.44, -10.79, 45.03], [-4.62, -6.39, 45.08], [-10.21, -8.26, 44.58], [-12.76, -9.31, 44.59], [-10.29, -8.22, 41.94], [-7.12, -7.47, 41.84], [-12.83, -9.28, 41.83], [-4.03, -6.69, 41.6], [-12.76, -9.33, 39.05], [-9.63, -8.54, 38.81], [-3.98, -6.7, 38.81], [-6.49, -7.75, 38.57], [-3.92, -6.74, 36.07], [-12.08, -9.63, 35.82], [-6.43, -7.79, 35.82], [-8.94, -8.84, 35.58], [-6.37, -7.83, 33.08], [-3.24, -7.04, 32.84], [-8.88, -8.88, 32.84], [-11.39, -9.93, 32.6], [-8.83, -8.91, 30.1], [-5.68, -8.14, 29.95], [-11.36, -9.96, 29.82], [-12.24, -7.34, 29.64], [-11.36, -9.98, 27.12], [-4.84, -1.74, 26.81], [-12.29, -7.47, 26.84], [-5.03, -8.47, 26.96]], "relaxed_positions_A": [[-9.54, -0.37, 6.76], [-4.99, -3.12, 6.76], [-8.6, -1.86, 7.57], [-5.92, -4.62, 7.57], [-7.41, -3.39, 7.58], [-7.12, -0.63, 7.57], [-5.33, -4.52, 9.36], [-9.18, -1.77, 9.37], [-6.98, -2.65, 10.7], [-7.54, -5.4, 10.7], [-6.03, -4.17, 11.1], [-8.48, -1.42, 11.1], [-5.19, -0.46, 11.91], [-9.33, -3.22, 11.91], [-6.91, -4.29, 13.02], [-7.6, -1.53, 13.02], [-6.07, -0.57, 13.83], [-8.44, -3.32, 13.83], [-5.11, -2.1, 14.22], [-9.4, -4.85, 14.22], [-7.72, -2.96, 15.56], [-6.8, -0.21, 15.56], [-9.4, -1.07, 16.91], [-5.11, -3.83, 16.91], [-8.44, -2.6, 17.29], [-6.07, -5.36, 17.29], [-7.6, -4.39, 18.11], [-6.91, -1.64, 18.11], [-9.32, -2.68, 19.25], [-5.19, -5.44, 19.21], [-8.48, -4.51, 19.99], [-6.05, -1.77, 19.98], [-7.52, -0.53, 20.44], [-6.96, -3.3, 20.45], [-5.22, -1.4, 21.67], [-9.29, -4.12, 21.69], [-7.26, -5.2, 23.47], [-7.51, -2.35, 23.26], [-5.91, -1.24, 23.39], [-8.59, -3.89, 23.4], [-5.15, -2.81, 24.27], [-14.13, -10.96, 24.58], [-4.7, -0.37, 6.76], [-9.82, -3.12, 6.76], [-3.76, -1.86, 7.57], [-10.76, -4.62, 7.57], [-2.57, -3.39, 7.58], [-2.28, -0.63, 7.57], [-10.17, -4.52, 9.36], [-4.35, -1.77, 9.37], [-2.14, -2.65, 10.7], [-2.7, -5.4, 10.7], [-10.87, -4.17, 11.1], [-3.64, -1.42, 11.1], [-0.35, -0.46, 11.91], [-4.49, -3.22, 11.91], [-2.07, -4.29, 13.02], [-2.77, -1.53, 13.02], [-1.23, -0.57, 13.83], [-3.61, -3.32, 13.83], [-9.95, -2.1, 14.22], [-4.56, -4.85, 14.22], [-2.88, -2.96, 15.56], [-1.96, -0.21, 15.56], [-4.56, -1.07, 16.91], [-9.95, -3.83, 16.91], [-3.61, -2.6, 17.29], [-10.91, -5.36, 17.29], [-2.77, -4.39, 18.11], [-2.07, -1.64, 18.11], [-4.5, -2.72, 19.22], [-10.01, -5.47, 19.22], [-3.67, -4.46, 20.14], [-1.14, -1.71, 20.2], [-2.69, -0.5, 20.43], [-2.16, -3.24, 20.44], [-0.63, -1.41, 21.99], [-4.28, -4.16, 21.88], [-2.4, -5.43, 23.31], [-2.61, -2.52, 23.66], [-1.27, -1.26, 23.94], [-3.79, -4.15, 23.83], [-9.8, -2.84, 24.51], [-4.61, -0.11, 24.26], [-9.54, -5.88, 6.76], [-4.99, -8.63, 6.76], [-8.6, -7.38, 7.57], [-5.92, -10.13, 7.57], [-7.41, -8.9, 7.58], [-7.12, -6.15, 7.57], [-5.33, -10.04, 9.36], [-9.18, -7.28, 9.37], [-6.98, -8.16, 10.7], [-7.54, -10.91, 10.7], [-6.03, -9.68, 11.1], [-8.48, -6.93, 11.1], [-5.19, -5.98, 11.91], [-9.33, -8.73, 11.91], [-6.91, -9.8, 13.02], [-7.6, -7.05, 13.02], [-6.07, -6.08, 13.83], [-8.44, -8.83, 13.83], [-5.11, -7.61, 14.22], [-9.4, -10.36, 14.22], [-7.72, -8.47, 15.56], [-6.8, -5.72, 15.56], [-9.4, -6.58, 16.91], [-5.11, -9.34, 16.91], [-8.44, -8.11, 17.29], [-6.07, -10.87, 17.29], [-7.6, -9.9, 18.11], [-6.91, -7.15, 18.11], [-9.31, -8.2, 19.22], [-5.18, -10.97, 19.28], [-8.47, -10.02, 19.97], [-6.04, -7.27, 19.93], [-7.56, -6.04, 20.45], [-6.97, -8.79, 20.42], [-5.22, -6.79, 21.58], [-9.29, -9.69, 21.67], [-7.01, -10.62, 23.63], [-7.54, -7.95, 23.15], [-6.05, -6.79, 23.24], [-8.62, -9.55, 23.4], [-5.12, -8.28, 23.89], [-9.66, -5.39, 24.34], [-4.7, -5.88, 6.76], [-9.82, -8.63, 6.76], [-3.76, -7.38, 7.57], [-10.76, -10.13, 7.57], [-12.24, -8.9, 7.58], [-11.96, -6.15, 7.57], [-10.17, -10.04, 9.36], [-4.35, -7.28, 9.37], [-11.81, -8.16, 10.7], [-12.37, -10.91, 10.7], [-10.87, -9.68, 11.1], [-3.64, -6.93, 11.1], [-10.02, -5.98, 11.91], [-4.49, -8.73, 11.91], [-11.75, -9.8, 13.02], [-12.44, -7.05, 13.02], [-10.91, -6.08, 13.83], [-13.28, -8.83, 13.83], [-9.95, -7.61, 14.22], [-4.56, -10.36, 14.22], [-12.55, -8.47, 15.56], [-11.63, -5.72, 15.56], [-4.56, -6.58, 16.91], [-9.95, -9.34, 16.91], [-3.61, -8.11, 17.29], [-10.91, -10.87, 17.29], [-12.44, -9.9, 18.11], [-11.75, -7.15, 18.11], [-4.49, -8.24, 19.21], [-10.02, -10.98, 19.2], [-13.31, -10.01, 20.08], [-10.88, -7.23, 20.05], [-2.67, -6.01, 20.42], [-11.8, -8.78, 20.38], [-10.27, -7.01, 21.87], [-13.82, -9.63, 21.86], [-11.81, -10.64, 23.32], [-12.22, -7.95, 24.4], [-10.76, -6.75, 23.68], [-13.32, -9.5, 23.72], [-9.72, -8.36, 24.34], [-4.94, -5.62, 24.26], [-7.87, -7.13, 44.94], [-3.05, -2.72, 44.99], [-8.64, -4.59, 44.5], [-11.18, -5.65, 44.51], [-8.71, -4.55, 41.86], [-5.55, -3.81, 41.75], [-11.26, -5.61, 41.74], [-2.46, -3.03, 41.52], [-11.19, -5.66, 38.97], [-8.06, -4.87, 38.73], [-2.41, -3.03, 38.72], [-4.92, -4.09, 38.48], [-2.35, -3.08, 35.98], [-10.51, -5.96, 35.74], [-4.86, -4.12, 35.74], [-7.37, -5.17, 35.5], [-4.8, -4.16, 33.0], [-1.67, -3.38, 32.76], [-7.31, -5.21, 32.75], [-9.82, -6.26, 32.51], [-7.24, -5.23, 30.0], [-4.09, -4.44, 29.67], [-9.76, -6.29, 29.77], [-10.6, -3.7, 29.39], [-9.77, -6.42, 27.09], [-8.24, -9.22, 26.79], [-10.31, -3.8, 26.59], [-3.18, -4.63, 26.28], [-6.25, -3.45, 44.94], [-6.27, -10.07, 44.99], [-7.02, -0.92, 44.5], [-9.57, -1.97, 44.51], [-7.1, -0.88, 41.86], [-3.94, -0.13, 41.75], [-9.65, -1.94, 41.74], [-5.68, -10.37, 41.52], [-9.58, -1.99, 38.97], [-6.44, -1.2, 38.73], [-5.64, -10.38, 38.72], [-3.31, -0.41, 38.48], [-5.58, -10.42, 35.98], [-8.89, -2.29, 35.74], [-3.25, -0.45, 35.74], [-5.76, -1.5, 35.5], [-3.19, -0.49, 33.0], [-4.89, -10.72, 32.76], [-5.7, -1.54, 32.75], [-8.21, -2.59, 32.51], [-5.63, -1.53, 30.02], [-2.49, -0.8, 29.74], [-8.12, -2.65, 29.76], [-9.04, -0.08, 29.61], [-7.95, -2.59, 27.04], [-6.52, -5.49, 26.67], [-9.01, -0.02, 26.92], [-1.74, -1.19, 26.42], [-9.48, -10.8, 44.94], [-4.66, -6.4, 44.99], [-10.25, -8.26, 44.5], [-12.8, -9.32, 44.51], [-10.33, -8.22, 41.86], [-7.16, -7.48, 41.75], [-12.87, -9.28, 41.74], [-4.07, -6.7, 41.52], [-12.8, -9.34, 38.97], [-9.67, -8.55, 38.73], [-4.02, -6.71, 38.72], [-6.53, -7.76, 38.48], [-3.96, -6.75, 35.98], [-12.12, -9.64, 35.74], [-6.47, -7.8, 35.74], [-8.98, -8.85, 35.5], [-6.41, -7.84, 33.0], [-3.28, -7.05, 32.76], [-8.92, -8.88, 32.75], [-11.43, -9.94, 32.51], [-8.88, -8.91, 30.01], [-5.73, -8.15, 29.89], [-11.38, -9.98, 29.8], [-12.27, -7.37, 29.56], [-11.39, -10.0, 27.04], [-4.86, -1.75, 26.82], [-12.3, -7.49, 26.85], [-5.03, -8.51, 26.86]], "largest_force_eV_per_A": 0.022}, "notes_on_the_results": {"warnings": ["The joined cell has rearranged, moving an atom of O in Ta₂O₅ by 1.3 Å, and another search could end elsewhere."]}, "run_times": ["structure search with the learned potential PET-MAD and D3 (252 atoms): 574 s on 16 vCPUs (AMD EPYC).", "r²SCAN+rVV10 potentials and edges of a bulk crystal in our DFT code, 2 runs (4 to 14 atoms): 5 to 9 s each on 16 vCPUs (AMD EPYC, Intel Xeon).", "HSE06 band edges of a bulk crystal in our DFT code (14 atoms): 10 s on 16 vCPUs (AMD EPYC).", "HSE06 band edges of a bulk crystal in our DFT code (4 atoms): 28 s on 16 vCPUs (Intel Xeon).", "r²SCAN+rVV10 relaxation of a slab in our DFT code, 3 runs (84 to 252 atoms): 56 to 1,561 s each on 16 vCPUs (AMD EPYC, Intel Xeon).", "r²SCAN+rVV10 single point of a slab in our DFT code (252 atoms): 232 s on 60 vCPUs (Intel Xeon).", "r²SCAN+rVV10 single point of a slab in our DFT code, 2 runs (84 to 168 atoms): 91 to 153 s each on 16 vCPUs (Intel Xeon)."]}